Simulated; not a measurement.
{"title": "Ordered monolayers of R–Si(OH)₃ (R = benzyl) on α-cristobalite SiO₂(101) with 4.9 single silanols per nm²", "method": "Plane-wave PAW DFT in VASP 6.6.1, at 0 K with no vibrations. rev-vdW-DF2 relaxed the structures, and r²SCAN+rVV10, optB88-vdW and BEEF-vdW are single points on those. The three vdW-DFs use VASP's recommended PAW datasets at 500 eV, and r²SCAN+rVV10 harder ones at 600 eV. The single points have real-space projectors, a dipole correction and on a metal a finer mesh of k-points than the relaxations. Smearing is Gaussian, of 0.15 eV on a metal and otherwise 0.03, and energies are extrapolated to none. At each density, rigid molecules with extended chains were packed from random starts, the learned potential PET-MAD-S with D3 relaxed and varied the best of those, and DFT relaxed the lowest few. The free molecule is the lowest of up to four conformers, with its chain extended.", "known_errors": "This kind of calculation missed our marks against measured monolayers, each of which was compared at its measured density, or else at the one with the lowest energy per molecule. For 33 layers the change of work function was off by 0.5 to 0.6 eV (69 to 87%, by the functional), mostly too negative, which is about as poor as guessing one value. Only 8 of those were measured from a clean face, and there rev-vdW-DF2 was off by 0.4 eV (56%). The tilts of 22 were off by 23° (109%), mostly too large. The thicknesses of 13 were off by 18%, and the densities of 18 by 19%, both mostly too small. The energies are unchecked. A second, harder search of 55 random layers found a packing over 0.1 eV lower for 3 of them, by up to 0.3 eV (16%). It moved their changes of work function, which depend strongly on the packing, by about 0.14 eV (12%) on average, and by up to 1.6 eV. Finer k-points moved 16 layers' energies by at most 0.02 eV (0.3% on average). The layer is a perfect crystal with at most three molecules in its cell, on a flat face. So small a cell can space the heads unevenly, which overstates a layer's crowding. A real layer has disordered chains, domains and pinholes, and may rebuild the face, as thiolates do on Cu, Ag and Au by binding adatoms. The search started from the stated form of the head, with acidic protons free to move, so another form may be lower. No barrier to forming the layer, or to its falling apart, was calculated. The energies leave out the entropy that a gas loses on binding, and any solvent, so they don't by themselves say which density forms. Its silanols aren't condensed with each other, as a real silane layer's partly are.", "face": {"name": "α-cristobalite SiO₂(101) with 4.9 single silanols per nm²", "made": "The slab was cut from the bulk crystal, with two sheets of tetrahedra. Its lowest layers are held at the bulk's places, and their cut bonds are capped with H. Its top was annealed with the learned potential PET-MAD-S 1.6, and r²SCAN+rVV10 then chose among several forms. It keeps the lattice constants of r²SCAN+rVV10, and was relaxed again in each layer's own cell."}, "molecule": {"formula": "C₇H₁₀O₃Si", "smiles": "O[Si](O)(O)Cc1ccccc1", "R": "benzyl"}, "equation": "O–H* + R–Si(OH)₃ → O–Si(OH)₂R* + H₂O", "notation": "* marks what is on the face, and a negative energy is downhill from the clean face and the gas. A tilt is from the face's normal, and the thickness runs from the clean face's highest atom to each molecule's highest, both other than H, and is averaged over the cell's molecules. The change of work function is that of the vacuum level over the face, against that under the slab. It leaves out band bending.", "layers": [{"molecules_per_nm²": 4.9, "area_per_molecule_Å²": 20.4, "molecules_in_the_cell": 2, "k_points": "4×2", "energy_of_the_equation_per_molecule_eV": {"rev-vdW-DF2": -0.89, "r²SCAN+rVV10": -0.95, "optB88-vdW": -1.18, "BEEF-vdW": -0.48}, "energy_per_area_in_rev-vdW-DF2_eV_per_nm²": -4.4, "change_of_work_function_eV": {"rev-vdW-DF2": 0.0, "r²SCAN+rVV10": 0.03, "optB88-vdW": -0.01, "BEEF-vdW": -0.02}, "tilt_of_each_tail_degrees": [26, 24], "thickness_Å": 6.8, "each_molecule's_bonds_to_the_face_Å": ["Si–O 1.69", "Si–O 1.69"], "packings_relaxed_with_the_potential": 80, "DFT's_other_packings_above_it_eV_per_molecule": [0.03, 0.09]}, {"molecules_per_nm²": 2.45, "area_per_molecule_Å²": 40.8, "molecules_in_the_cell": 1, "k_points": "4×2", "energy_of_the_equation_per_molecule_eV": {"rev-vdW-DF2": -1.11, "r²SCAN+rVV10": -1.13, "optB88-vdW": -1.35, "BEEF-vdW": -0.96}, "energy_per_area_in_rev-vdW-DF2_eV_per_nm²": -2.7, "change_of_work_function_eV": {"rev-vdW-DF2": -1.14, "r²SCAN+rVV10": -1.13, "optB88-vdW": -1.14, "BEEF-vdW": -1.13}, "tilt_of_each_tail_degrees": [64], "thickness_Å": 4.8, "each_molecule's_bonds_to_the_face_Å": ["Si–O 1.63"], "packings_relaxed_with_the_potential": 80, "DFT's_other_packings_above_it_eV_per_molecule": [0.1, 0.14]}], "between_the_densities": {"molecules_per_nm²_with_the_lowest_energy_per_molecule": {"rev-vdW-DF2": 2.45, "r²SCAN+rVV10": 2.45, "optB88-vdW": 2.45, "BEEF-vdW": 2.45}, "one_density_is_within_0.05_eV_of_the_lowest_in_every_method": true, "energy_of_each_added_molecule_eV": {"from 2.45 to 4.90 per nm²": {"rev-vdW-DF2": -0.7, "r²SCAN+rVV10": -0.8, "optB88-vdW": -1.0, "BEEF-vdW": 0.0}}, "note": "An added molecule's energy is a small difference between two layers, which magnifies their errors several times."}, "structure_of_one_layer": {"molecules_per_nm²": 4.9, "cell_Å": [[3.727, -3.173, 0.0], [5.402, 6.346, 0.0], [0.0, 0.0, 36.0]], "atoms_Å": ["O 5.86 1.10 2.33 held", "Si 6.59 2.54 2.35 held", "H 7.08 2.81 1.00 held", "O 5.54 3.69 2.77 held", "Si 2.25 0.29 2.84 held", "H 1.73 0.18 1.47 held", "O 3.73 -0.36 2.90 held", "O 2.38 1.84 3.29 held", "Si 5.23 0.02 3.35 held", "O 7.81 2.58 3.41 held", "Si 5.38 4.89 3.86", "O 1.29 -0.49 3.90", "O 5.24 0.61 4.87", "O 5.20 4.26 5.34", "O 4.15 -1.11 6.58", "Si 4.80 0.36 6.42", "O 3.70 1.46 6.88", "Si 5.95 4.37 6.78", "O 7.43 3.70 6.73", "O 0.71 -0.44 7.28", "Si 3.46 -2.31 7.43", "O 6.10 0.51 7.40", "Si 3.63 2.75 7.88", "O 5.03 3.55 7.82", "O 3.25 -1.96 9.02", "O 3.39 2.35 9.44", "Si 4.41 1.81 10.67", "O 4.75 0.23 10.46", "O 5.77 2.74 10.56", "C 3.52 2.22 12.24", "C 4.14 1.88 13.58", "C 5.53 1.80 13.79", "C 6.04 1.53 15.06", "C 5.18 1.36 16.15", "C 3.81 1.45 15.96", "C 3.30 1.70 14.68", "H 5.59 -0.11 10.07", "H 6.66 2.35 10.34", "H 2.50 1.79 12.19", "H 3.36 3.31 12.20", "H 6.22 1.98 12.97", "H 7.12 1.47 15.20", "H 5.60 1.15 17.14", "H 3.11 1.32 16.79", "H 2.22 1.76 14.53", "Si 3.74 -2.85 10.36", "O 2.96 -4.31 10.17", "O 5.36 -3.03 10.36", "C 3.11 -2.06 11.91", "C 3.50 -2.63 13.26", "C 3.49 -1.76 14.36", "C 3.77 -2.21 15.65", "C 4.10 -3.55 15.86", "C 4.11 -4.43 14.78", "C 3.80 -3.98 13.49", "H 3.48 -5.16 10.21", "H 5.85 -3.60 9.73", "H 2.00 -2.12 11.82", "H 3.33 -0.99 11.89", "H 3.26 -0.71 14.20", "H 3.75 -1.50 16.48", "H 4.34 -3.92 16.87", "H 4.36 -5.48 14.93", "H 3.79 -4.70 12.67"]}, "run_times": ["rev-vdW-DF2 relaxation of a molecule in VASP, with the learned potential PET-MAD-S choosing the steps, 3 runs (21 atoms): 445 to 643 s each on 32 vCPUs (AMD EPYC, Intel Xeon).", "single points of a molecule in VASP, in rev-vdW-DF2, optB88-vdW, BEEF-vdW (21 atoms): 309 s on 32 vCPUs (AMD EPYC).", "single points of a molecule in VASP, in r²SCAN+rVV10 (21 atoms): 281 s on 32 vCPUs (AMD EPYC).", "rev-vdW-DF2 relaxation of a molecule in VASP, with the learned potential PET-MAD-S choosing the steps (3 atoms): 206 s on 8 vCPUs (AMD EPYC).", "single points of a molecule in VASP, in rev-vdW-DF2, optB88-vdW, BEEF-vdW (3 atoms): 410 s on 8 vCPUs (AMD EPYC).", "single points of a molecule in VASP, in r²SCAN+rVV10 (3 atoms): 295 s on 8 vCPUs (AMD EPYC).", "search over packings with the learned potential PET-MAD-S and D3 (64 atoms): 384 s on 32 vCPUs (AMD EPYC).", "rev-vdW-DF2 relaxation in VASP, with the learned potential PET-MAD-S choosing the steps, 3 runs (64 atoms): 499 to 804 s each on 32 vCPUs (AMD EPYC, Intel Xeon).", "rev-vdW-DF2 relaxation in VASP, with the learned potential PET-MAD-S choosing the steps, 6 runs (28 to 46 atoms): 372 to 731 s each on 16 vCPUs (AMD EPYC, Intel Xeon).", "single points in VASP, in rev-vdW-DF2, optB88-vdW, BEEF-vdW (64 atoms): 478 s on 32 vCPUs (AMD EPYC).", "single points in VASP, in r²SCAN+rVV10, 3 runs (28 to 64 atoms): 575 to 655 s each on 32 vCPUs (AMD EPYC, Intel Xeon).", "single points in VASP, in rev-vdW-DF2, with spin (64 atoms): 543 s on 32 vCPUs (AMD EPYC).", "single points in VASP, in rev-vdW-DF2, optB88-vdW, BEEF-vdW, 2 runs (28 to 46 atoms): 542 to 554 s each on 16 vCPUs (AMD EPYC).", "search over packings with the learned potential PET-MAD-S and D3 (46 atoms): 374 s on 16 vCPUs (Intel Xeon).", "single points in VASP, in rev-vdW-DF2, with spin (46 atoms): 324 s on 16 vCPUs (AMD EPYC)."]}